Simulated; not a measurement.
{"material": "Ir", "structure_type": "fcc", "space_group": "Fm-3m (225)", "method": "Plane-wave PAW DFT in our DFT code, on a perfect, fully ordered crystal. r²SCAN, PBEsol and RPBE each relaxed it at 0 K within its space group, and searched its primitive cell for a lower electronic or magnetic state. Each keeps its own lattice. The main method is r²SCAN, whose lattice and moments any further method takes, with no such search. Spin–orbit coupling is left out unless it's named. The values are thermal means at 295 K over the interpolated bands' Fermi surface, of both spins. ρλ is the resistivity times the mean free path if every state has the same path, and at equal specularity and reflection a lower one usually means that walls and grain boundaries cost less. Its mean is that of the mean conductivity. The ballistic conductance is per area of the named plane. Sheets are counted in the double-zone scheme where the space group sticks bands together. VASP's values are at 0 K, by linear tetrahedra on its own bands. These values have no lab check of their own.", "conventional_cell_by_method": {"r²SCAN": {"a_A": 3.845}, "PBEsol": {"a_A": 3.8303}, "RPBE": {"a_A": 3.8862}}, "primitive_cell_in_r²SCAN": {"vectors_A": [[0.0, 1.9225, 1.9225], [1.9225, 0.0, 1.9225], [1.9225, 1.9225, 0.0]], "fractional_sites": [["Ir", 0.0, 0.0, 0.0]]}, "by_method": {"r²SCAN": {"rho_lambda_1e-16_ohm_m2": 3.73, "ballistic_conductance_1e15_S_m2": {"(001)": 2.02, "(110)": 2.01, "(111)": 1.89, "mean over all planes": 2.01}, "area_of_both_spins_per_A2": 81.9, "mean_speed_1e5_m_s": 8.87, "states_per_eV_and_atom": 0.862}, "PBEsol": {"rho_lambda_1e-16_ohm_m2": 3.68, "ballistic_conductance_1e15_S_m2": {"(001)": 2.05, "(110)": 2.04, "(111)": 1.93, "mean over all planes": 2.04}, "area_of_both_spins_per_A2": 83.0, "mean_speed_1e5_m_s": 8.66, "states_per_eV_and_atom": 0.885}, "RPBE": {"rho_lambda_1e-16_ohm_m2": 3.77, "ballistic_conductance_1e15_S_m2": {"(001)": 2.0, "(110)": 1.99, "(111)": 1.88, "mean over all planes": 1.99}, "area_of_both_spins_per_A2": 81.0, "mean_speed_1e5_m_s": 8.17, "states_per_eV_and_atom": 0.958}, "r²SCAN with spin–orbit coupling": {"rho_lambda_1e-16_ohm_m2": 3.95, "ballistic_conductance_1e15_S_m2": {"(001)": 1.91, "(110)": 1.91, "(111)": 1.79, "mean over all planes": 1.9}, "area_of_both_spins_per_A2": 77.5, "mean_speed_1e5_m_s": 8.19, "states_per_eV_and_atom": 0.869}, "LAK": {"rho_lambda_1e-16_ohm_m2": 3.79, "ballistic_conductance_1e15_S_m2": {"(001)": 1.99, "(110)": 1.98, "(111)": 1.86, "mean over all planes": 1.98}, "area_of_both_spins_per_A2": 80.7, "mean_speed_1e5_m_s": 8.96, "states_per_eV_and_atom": 0.837}, "TASK": {"rho_lambda_1e-16_ohm_m2": 3.71, "ballistic_conductance_1e15_S_m2": {"(001)": 2.04, "(110)": 2.03, "(111)": 1.9, "mean over all planes": 2.02}, "area_of_both_spins_per_A2": 82.4, "mean_speed_1e5_m_s": 9.25, "states_per_eV_and_atom": 0.833}, "HSE06": {"rho_lambda_1e-16_ohm_m2": 3.91, "ballistic_conductance_1e15_S_m2": {"(001)": 1.93, "(110)": 1.92, "(111)": 1.79, "mean over all planes": 1.92}, "area_of_both_spins_per_A2": 78.2, "mean_speed_1e5_m_s": 10.3, "states_per_eV_and_atom": 0.705}, "r²SCAN in VASP": {"rho_lambda_1e-16_ohm_m2": 3.75, "ballistic_conductance_1e15_S_m2": {"(001)": 2.01, "(110)": 2.0, "(111)": 1.89, "mean over all planes": 2.0}, "area_of_both_spins_per_A2": 81.5, "mean_speed_1e5_m_s": 8.89, "states_per_eV_and_atom": 0.857}}, "mean_rho_lambda": {"range_across_methods_as_percent_of_their_mean": 7.0, "over_copper's_in_the_same_functional": {"r²SCAN": 0.568, "PBEsol": 0.564, "RPBE": 0.545, "r²SCAN with spin–orbit coupling": 0.599, "LAK": 0.575, "TASK": 0.564, "HSE06": 0.594, "r²SCAN in VASP": 0.571}}, "sheets_in_r²SCAN_at_0_K_with_at_least_1_percent_of_the_area": [{"copies": 1, "form": "closed, around electrons", "percent_of_the_area": 58.0, "mean_speed_1e5_m_s": 9.32}, {"copies": 1, "form": "closed, around electrons", "percent_of_the_area": 23.0, "mean_speed_1e5_m_s": 7.54}, {"copies": 3, "form": "closed, around holes", "percent_of_the_area": 15.0, "mean_speed_1e5_m_s": 7.49}, {"copies": 3, "form": "closed, around holes", "percent_of_the_area": 3.9, "mean_speed_1e5_m_s": 14.7}], "percent_of_the_projected_states_within_0.1_eV_of_the_Fermi_level_in_r²SCAN": {"Ir s": 3, "Ir p": 2, "Ir d": 95}, "run_times": ["r²SCAN relaxation of the crystal, with a search for lower electronic states, in our DFT code (1 atoms): 20 s on 16 vCPUs (AMD EPYC).", "PBEsol relaxation of the crystal, with a search for lower electronic states, in our DFT code (1 atoms): 9 s on 32 vCPUs (AMD EPYC).", "RPBE relaxation of the crystal, with a search for lower electronic states, in our DFT code (1 atoms): 13 s on 32 vCPUs (AMD EPYC).", "r²SCAN Fermi surface, in our DFT code (1 atoms): 6 s on 16 vCPUs (AMD EPYC).", "PBEsol Fermi surface, in our DFT code (1 atoms): 4 s on 16 vCPUs (AMD EPYC).", "RPBE Fermi surface, in our DFT code (1 atoms): 3 s on 16 vCPUs (AMD EPYC).", "r²SCAN with spin–orbit coupling Fermi surface, in our DFT code (1 atoms): 5 s on 16 vCPUs (AMD EPYC).", "LAK Fermi surface, in our DFT code (1 atoms): 5 s on 16 vCPUs (AMD EPYC).", "TASK Fermi surface, in our DFT code (1 atoms): 5 s on 16 vCPUs (AMD EPYC).", "HSE06 Fermi surface, in our DFT code (1 atoms): 6 s on 16 vCPUs (AMD EPYC)."]}